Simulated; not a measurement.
{"reaction": "HfF4 + SiH3 → HfF3 + SiH3F", "what": "Abstraction in the gas: SiH3 takes F from Hf.", "about": "One reaction of two uncharged molecules in the gas. The first is a precursor for atomic layer or chemical vapour deposition, a fragment of one or the product of its earlier exchanges, and the other a co-reactant, etchant, by-product or radical that it may meet. Such reactions run where doses overlap, and are only analogues of those on a surface. The reaction was listed by rule, so the same pair may react faster in another way, and its molecules may never have been made. Each is taken as a monomer, though some, such as BH3 and many of Al's, dimerise. Formulas show which atoms are joined, and no multiple bonds.", "method": {"program": "PySCF 2.15.1, in Gaussian basis sets with density fitting. Elements beyond Kr have scalar-relativistic core potentials, and lighter ones no relativity.", "search": "The learned potential OrbMol-v2 searched each molecule's shapes, conformers and spins. It sought the path from random guesses with the bonds half made, and by drawing the free molecules together, and followed each saddle down on both sides. Isomers of one complex are taken to interconvert freely.", "structures": "The lowest few forms of each molecule and the lowest path's saddles were relaxed in ωB97X-D3(BJ), in def2-TZVP with def2-SVP on C and H. So were that path's intermediates, and the reactants' complex and the deepest one where the potential binds them by over 34 kJ/mol, in one whole spin. That functional also gave the harmonic vibrations (by finite differences), the dipoles, the Mayer bond orders and the Hirshfeld charges, whose free atoms are spherical, spin-restricted Hartree–Fock ones.", "energies": "Single points on those structures in def2-TZVPD, with no counterpoise correction. ωB97M-V is the main method, and each molecule has the spin that is lowest in it. Open shells are unrestricted, and so is a singlet saddle, pair's complex or molecule with a partly filled d shell, where ωB97X-D3(BJ) finds that lower. Those states were tested for stability only in that functional, from which the others start. The d⁰ molecules of Cr, Ru and Os were tested too, unless a doubt says otherwise, but are taken as open shells only where all four functionals prefer that by 8 kJ/mol or more, since exact exchange favours it. Other singlet molecules are restricted and untested. r²SCAN has no exact exchange, and usually puts barriers too low. Spin–orbit coupling is left out, but for the levels of free O, OH and halogen atoms, which are from separate first-order PBE0 runs in our DFT code.", "CCSD(T)": "On restricted Hartree–Fock orbitals with a frozen core, in def2-TZVPP, plus MP2's change on going to def2-QZVPP. It isn't extrapolated to a complete basis. Transition metals' outer s and p shells, and the d shells of Ga to Br and In to I, are correlated in these valence bases with no counterpoise correction, which overbinds their saddles and complexes (by up to 26 kJ/mol, or 39%, in a few tests in MP2).", "thermal_terms": "Ideal gases at 1 bar, of rigid rotors with unscaled harmonic vibrations, each in one conformer. The entropy of modes under about 100 cm⁻¹ is damped by Grimme's formula. All the methods share these terms.", "rates": "Transition-state theory from the free reactants over each saddle, with Eckart's tunnelling. That is in series with their meeting, as hard spheres 5 Å across, and with the products' parting, by detailed balance with such a meeting (or for a single product, with its falling apart at kT/h). They're forward rates, in the limit of high pressure, with any complex in a steady state. An error of 10 kJ/mol changes one eightfold at 300 °C. The shared entropies' error can be tenfold too, and isn't in the spread."}, "known_errors": ["Against measurements on small molecules, ωB97M-V missed three of our five marks. Its reaction enthalpies are off by 7 kJ/mol on average (8%) in 27 cases with no transition metal, which passed, and by 20 (24%) in 14 with one, which missed. Its 16 rates of abstraction are off threefold on average, which passed. Its 12 other rates are off twentyfold, and their changes between like cases by 106%, which missed. The worst are its only two of transition metals: Ti(NMe2)4 with NH3 is ten million times too slow, for no known reason, and Fe(CO)4 with H2, which changes spin, 20,000 times too fast. Its 20 activation energies are off by 7 kJ/mol (42%), which missed. In that order CCSD(T), which lacks that Ti case, is off by 6%, 16%, elevenfold, eightfold and 21%. Four more cases have no calculated rate. Nearly all the rates are of silanes and germanes, and none is of Mo, W, Ru, Rh or Ir, nor of an exchange between centres, a silylation, an addition to an oxo or a transfer of O.", "In 47 random cases with a rate, most of them small, a separate search from other random starts gave one over ten times higher in 1 (2%), by 300,000 times, and over ten times lower in 2.", "DFT refines only the potential's lowest saddle for a stage, unless that fails. "], "molecules": {"HfF4": {"spin": "singlet", "reacting_bonds": ["Hf–F 1.90 Å, order 0.98"], "charges_e": ["Hf +1.07"], "dipole_D": 0.01, "symmetry_number": 12}, "SiH3": {"spin": "doublet", "dipole_D": 0.01, "symmetry_number": 3}, "HfF3": {"spin": "doublet", "charges_e": ["Hf +0.85"], "dipole_D": 0.02, "symmetry_number": 6}, "SiH3F": {"spin": "singlet", "reacting_bonds": ["Si–F 1.61 Å, order 1.06"], "charges_e": ["Si +0.43"], "dipole_D": 1.32, "symmetry_number": 3}}, "reaction_enthalpy_at_298_K_kJ_mol": {"ωB97M-V": 29.8, "PW6B95-D3(BJ)": 31.9, "PBE0-D3(BJ)": 39.2, "r²SCAN-D4": 44.8, "CCSD(T)": 37.4, "range": "15.0 kJ/mol, 41% of their mean size", "signs": "agree"}, "of_which_zero_point_kJ_mol": 9.0, "reaction_entropy_at_298_K_J_mol_K": 13.4, "ωB97M-V_reaction_free_energy_at_1_bar_kJ_mol": {"100 °C": 25.2, "200 °C": 24.6, "300 °C": 24.3, "400 °C": 24.1}, "paths": [{"whole_spin": "doublet", "tries": 192, "path": "The lowest found. A lower one may exist.", "stages": [{"saddle_between": "the reactants' complex and the products' complex, by descents in DFT", "imaginary_mode_cm-1": "153i", "enthalpy_over_the_free_reactants_at_298_K_kJ_mol": {"ωB97M-V": 38.4, "PW6B95-D3(BJ)": 31.5, "PBE0-D3(BJ)": 33.6, "r²SCAN-D4": 31.6, "CCSD(T)": 46.1, "range": "14.6 kJ/mol, 40% of their mean size", "signs": "agree"}, "of_which_zero_point_kJ_mol": 7.8, "entropy_at_298_K_J_mol_K": -129.2, "parting": ["Hf–F 2.15 Å, order 0.41"], "forming": ["Si–F 1.84 Å, order 0.57"], "other_bonds_between_the_two": ["Hf–Si 2.84 Å, order 0.55"], "charge_on_the_first_reactants_atoms_e": -0.1, "spin_on_them": 0.54, "structure_Å": "Hf 0.00 0.00 0.00; F 1.18 1.06 1.06; F -0.04 0.83 -1.72; F -2.03 -0.70 -0.14; F 0.67 -1.78 0.13; Si -2.49 0.30 1.35; H -2.31 1.76 1.61; H -3.92 0.12 1.03; H -2.09 -0.52 2.52"}], "lowest_complexes_found": [{"what": "the reactants' complex", "enthalpy_over_the_free_reactants_at_298_K_kJ_mol": {"ωB97M-V": -10.4, "PW6B95-D3(BJ)": -18.6, "PBE0-D3(BJ)": -17.4, "r²SCAN-D4": -18.2, "range": "8.2 kJ/mol, 51% of their mean size", "signs": "agree"}, "entropy_at_298_K_J_mol_K": -116.2, "parting": ["Hf–F 1.92 Å, order 0.95"], "forming": ["Si–F 3.27 Å, order 0.00"], "other_bonds_between_the_two": ["Hf–Si 3.19 Å, order 0.19"], "charge_on_the_first_reactants_atoms_e": -0.15, "spin_on_them": 0.24}]}], "rates": {"°C": [100, 200, 300, 400], "log10_rate_constant_cm3_per_molecule_and_s": {"ωB97M-V": [-18.6, -17.3, -16.5, -15.9], "PW6B95-D3(BJ)": [-17.7, -16.6, -15.9, -15.3], "PBE0-D3(BJ)": [-17.9, -16.8, -16.1, -15.5], "r²SCAN-D4": [-17.7, -16.6, -15.9, -15.3], "CCSD(T)": [-19.7, -18.2, -17.2, -16.5], "range": [2.0, 1.6, 1.3, 1.2]}, "ωB97M-V_log10_chance_per_collision": [-9.2, -8.0, -7.2, -6.6], "ωB97M-V_limited_at_300_°C_by": "a saddle", "ωB97M-V_tunnelling_factor_at_the_highest_saddle": [1.0, 1.0, 1.0, 1.0]}, "doubts": ["An open 5d shell has strong spin–orbit coupling, which is left out, and can move these energies by tens of kJ/mol."], "run_times": ["search over shapes, conformers and spins, with the learned potential OrbMol-v2, 4 runs (4 to 5 atoms): 12 to 16 s each on 4 vCPUs (AMD EPYC, Intel Xeon).", "ωB97X-D3(BJ) relaxations and vibrations, and single points in four functionals, in PySCF (5 atoms): 80 s on 8 vCPUs (AMD EPYC).", "ωB97X-D3(BJ) relaxations and vibrations, and single points in four functionals, in PySCF, 2 runs (4 to 5 atoms): 22 to 30 s each on 4 vCPUs (AMD EPYC).", "ωB97X-D3(BJ) relaxations and vibrations, and single points in four functionals, in PySCF (4 atoms): 138 s on 16 vCPUs (AMD EPYC).", "search for a reaction's path, with the learned potential OrbMol-v2, 2 runs (9 atoms): 117 to 244 s each on 16 vCPUs (AMD EPYC).", "ωB97X-D3(BJ) saddle search and vibrations, and single points in four functionals, in PySCF (9 atoms): 1,821 s on 8 vCPUs (Intel Xeon).", "ωB97X-D3(BJ) relaxation of a complex, its vibrations, and single points in four functionals, in PySCF (9 atoms): 678 s on 8 vCPUs (Intel Xeon).", "CCSD(T) in a triple-zeta basis, and MP2 in that and a quadruple-zeta one, in PySCF (9 atoms): 5,618 s on 16 vCPUs (Intel Xeon).", "CCSD(T) in a triple-zeta basis, and MP2 in that and a quadruple-zeta one, in PySCF, 2 runs (4 to 5 atoms): 209 to 447 s each on 8 vCPUs (AMD EPYC).", "CCSD(T) in a triple-zeta basis, and MP2 in that and a quadruple-zeta one, in PySCF, 2 runs (4 to 5 atoms): 16 to 18 s each on 4 vCPUs (AMD EPYC)."]}